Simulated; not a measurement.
{"subject": "a clean grain boundary", "material": "MoSi2 (C11b)", "boundary": "(203)[010] symmetric tilt boundary", "method": "Plane-wave PAW DFT in our DFT code, at 0 K, without vibrations or spin–orbit coupling. The cell is a periodic bicrystal of 132 atoms, with two equivalent boundaries about 15 Å apart. r²SCAN relaxed its atoms (to 0.01 eV/Å, from a shaken start in place of the program's test for saddles) and its third vector, with the other two held at r²SCAN's bulk lattice. The boundary's energy is the bicrystal's excess over the perfect crystal, on the same k-points in the plane. The work of separation is the energy to part one boundary into two faces in 2 times its repeat, so it has no plastic work and no larger reconstruction. The faces are as the cut leaves them, and may keep part of the boundary. They may also be rough, or rebuild within that repeat as they relax. r²SCAN relaxed the faces on a coarser mesh, and their energy is on one as fine as the bicrystal's. Wherever its k-points in the plane aren't the bicrystal's, the work counts from a further single point of the bicrystal on them. The values in PBEsol and RPBE are single points on r²SCAN's structures, scaled evenly to each method's own bulk volume. The bicrystal's mesh has 56 k-points, a Gaussian smearing of 0.15 eV is extrapolated to none, and the smooth cutoff's middle is 450 eV in r²SCAN, 450 eV in PBEsol and 450 eV in RPBE. The search for lower electronic states was on for these energies.", "search": "Potentials only proposed the structures. 5,485 trials, many with annealing, varied the grains' slide and the boundary's number of atoms, in one coincidence cell alone, at the crystal's own composition. Most ran on the learned potential NEP89, and the learned potential PET-MAD ranked the best. The first two searches, which were independent, did not end on the same energy. r²SCAN relaxed 4 candidates, and this is the lowest that ended soundly, or the simplest within 0.003 J/m² plus 0.7% of it. The cut is the weakest that the potential found in 789 trials, in the boundary's own repeat and a larger one. It tried flat and wavy cuts, and others from annealing which side each atom goes to, on a fitted count of broken bonds.", "lab_check": "Our energies of conducting compounds' boundaries have no lab check, as we found no usable measurement.", "our_tests": "These are of samples from all our crystals. Of 62 boundaries searched again, about three times as long and from other seeds, 4 fell by 3 to 5% in energy and no other by over 1%. In 30, grains 1.7 times as thick changed the energy by 1.3% on average (at most 6.5%), and the excess volume by 0.03 Å (10% of its mean). Relaxing 13 again, with no symmetry and the program's own tolerances and test for saddles, left 12 within 0.5%, while one grain of the other transformed. On six, VASP's r²SCAN was within 3% of our DFT code's in the work of separation, and in the energy within 4%, or 0.003 J/m² for a twin of 0.02.", "doubts": ["Its work of separation is an upper bound, as a larger repeat or a further search may find a weaker cut."], "geometry": {"relation": "The upper grain is the lower one turned by 180° about the boundary's normal.", "disorientation_deg": 63, "lower_grain's_directions": {"x": "[010]", "y": "[-302]"}, "r²SCAN_lattice_constants_A": [3.202, 3.202, 7.818], "in_series": ["symmetric tilt about [010], at 117° (the tilt angle, which is 0° on (001))", "twins by 180° about the boundary's normal"]}, "boundary_energy_J_m2": {"r²SCAN": 2.106, "PBEsol": 2.138, "RPBE": 1.918}, "work_of_separation_J_m2": {"r²SCAN": 3.13, "PBEsol": 3.44, "RPBE": 2.62}, "agreement": "The methods agree on the sign of the boundary's energy, and span 10% of r²SCAN's value. The methods agree on the sign of the work of separation, and span 26% of r²SCAN's value.", "r²SCAN_plain_faces": {"about": "r²SCAN relaxed the perfect crystal's slab, 14 Å thick or more and in its smallest repeat, at the flat cut on this plane that the potential found weakest. Where the grains' planes differ, it's the mean of their two slabs. They weren't rebuilt, and here lie well above the faces that the boundary's own cut leaves. The work to those faces is the work of that cleaving less the boundary's energy.", "work_of_cleaving_the_perfect_crystal_J_m2": 5.71, "work_of_separation_to_those_faces_J_m2": 3.61}, "r²SCAN_form": {"about": "A bond joins unlike atoms within 3.28 Å, so any between like atoms go uncounted. An atom is disturbed if its nearest shells, of twelve or more atoms, lie, as a root mean square, over a tenth of the shortest bond from their places in either grain. A hole's radius is the distance from its middle to the nearest nucleus. Counts are for one boundary.", "excess_volume_A3_per_A2": 0.29, "repeat_in_coincidence_cells": 1, "repeat's_area_A2": 58.8, "the_boundary's_plane_is": "no mirror or glide plane", "disturbed_atoms_per_nm2": 46.0, "net_bonds_missing_per_nm2": 10.2, "bonds_cut_in_separation_per_nm2": 25.5, "shortest_distances_A": {"bicrystal": {"Mo–Mo": 3.1, "Mo–Si": 2.42, "Si–Si": 2.23}, "bulk": {"Mo–Mo": 3.2, "Mo–Si": 2.6, "Si–Si": 2.58}}, "roomiest_hole's_radius_A": {"bicrystal": 2.14, "bulk": 1.73}}, "r²SCAN_sites": {"about": "The 12 most disturbed of the boundary's unlike sites, and then the bulk's.", "columns": ["element", "height_over_the_boundary_A", "in_each_repeat", "bonds", "shortest_bond_A", "mean_bond_A", "voronoi_volume_A3"], "rows": [["Si", 0.01, 1, 5, 2.48, 2.55, 14.5], ["Si", 0.97, 1, 4, 2.42, 2.62, 13.9], ["Mo", -0.53, 1, 7, 2.51, 2.57, 15.4], ["Si", -0.53, 1, 4, 2.63, 2.74, 16.1], ["Mo", 0.89, 1, 9, 2.54, 2.65, 14.7], ["Mo", 1.64, 1, 8, 2.48, 2.63, 14.7], ["Si", -0.34, 1, 3, 2.49, 2.58, 14.2], ["Si", -0.92, 1, 6, 2.51, 2.65, 15.2], ["Mo", -1.4, 1, 10, 2.42, 2.6, 13.3], ["Mo", -2.16, 1, 9, 2.49, 2.56, 13.3], ["Si", -1.92, 1, 4, 2.5, 2.71, 14.3], ["Si", -1.23, 1, 5, 2.51, 2.63, 13.7], ["Mo", "bulk", null, 10, 2.6, 2.61, 13.3], ["Si", "bulk", null, 5, 2.6, 2.61, 13.4]]}, "r²SCAN_other_forms": [{"repeat_in_coincidence_cells": 1, "boundary_energy_J_m2": 2.116, "excess_volume_A3_per_A2": 0.18}, {"repeat_in_coincidence_cells": 1, "boundary_energy_J_m2": 2.12, "excess_volume_A3_per_A2": 0.25}], "r²SCAN_structure": {"about": "The relaxed bicrystal, in Cartesian Å. One boundary lies at z = 15.30, and the other at about 0.", "cell": [[3.202, 0.0, 0.0], [0.0, 18.351, 0.0], [0.0, 0.0, 30.596]], "atoms": ["Si 1.60 17.28 0.01", "Mo 0.00 7.68 0.55", "Mo 1.60 11.84 0.89", "Si 0.00 0.92 0.97", "Si 1.60 5.88 1.42", "Mo 0.00 16.32 1.64", "Si 0.00 10.04 1.70", "Si 0.00 3.99 1.79", "Si 1.60 14.25 2.07", "Mo 1.60 2.16 2.46", "Si 1.60 8.13 2.56", "Si 0.00 12.34 2.87", "Si 0.00 0.10 3.14", "Mo 0.00 6.26 3.31", "Si 1.60 16.49 3.64", "Mo 1.60 10.39 3.75", "Si 1.60 4.32 3.87", "Mo 0.00 14.56 4.30", "Si 0.00 2.36 4.48", "Si 0.00 8.49 4.55", "Si 1.60 12.65 5.01", "Mo 1.60 0.41 5.11", "Si 1.60 6.52 5.29", "Si 0.00 16.80 5.74", "Si 0.00 10.69 5.78", "Mo 0.00 4.58 5.93", "Si 1.60 14.83 6.36", "Si 1.60 2.65 6.55", "Mo 1.60 8.76 6.58", "Mo 0.00 12.92 7.10", "Si 0.00 0.66 7.15", "Si 0.00 6.82 7.30", "Mo 1.60 17.08 7.77", "Si 1.60 10.99 7.84", "Si 1.60 4.85 7.95", "Si 0.00 15.15 8.46", "Mo 0.00 2.90 8.58", "Si 0.00 9.02 8.61", "Si 1.60 13.20 9.14", "Si 1.60 0.97 9.18", "Mo 1.60 7.08 9.33", "Si 0.00 17.34 9.83", "Mo 0.00 11.24 9.89", "Si 0.00 5.15 10.03", "Mo 1.60 15.44 10.48", "Si 1.60 3.19 10.62", "Si 1.60 9.31 10.72", "Si 0.00 13.51 11.21", "Mo 0.00 1.23 11.21", "Si 0.00 7.35 11.39", "Si 1.60 11.61 11.81", "Si 1.60 17.63 11.88", "Mo 1.60 5.38 12.07", "Si 0.00 15.72 12.61", "Si 0.00 3.49 12.76", "Mo 0.00 9.57 12.78", "Si 1.60 1.59 13.09", "Mo 1.60 13.86 13.14", "Si 1.60 7.51 13.38", "Mo 0.00 17.91 13.90", "Si 1.60 11.42 14.07", "Si 0.00 5.49 14.38", "Mo 1.60 3.60 14.76", "Si 1.60 16.02 14.77", "Si 0.00 13.27 14.96", "Si 1.60 8.93 15.10", "Si 1.60 1.07 15.31", "Mo 0.00 10.67 15.85", "Mo 1.60 6.51 16.18", "Si 0.00 17.43 16.27", "Si 1.60 12.47 16.71", "Mo 0.00 2.03 16.93", "Si 0.00 8.31 16.99", "Si 0.00 14.36 17.09", "Si 1.60 4.10 17.37", "Mo 1.60 16.19 17.76", "Si 1.60 10.22 17.86", "Si 0.00 6.01 18.17", "Si 0.00 18.26 18.44", "Mo 0.00 12.10 18.61", "Si 1.60 1.86 18.94", "Mo 1.60 7.96 19.04", "Si 1.60 14.03 19.17", "Mo 0.00 3.79 19.59", "Si 0.00 15.99 19.77", "Si 0.00 9.86 19.85", "Si 1.60 5.71 20.31", "Mo 1.60 17.94 20.41", "Si 1.60 11.83 20.59", "Si 0.00 1.55 21.03", "Si 0.00 7.66 21.08", "Mo 0.00 13.78 21.23", "Si 1.60 3.52 21.65", "Si 1.60 15.71 21.84", "Mo 1.60 9.59 21.87", "Mo 0.00 5.43 22.40", "Si 0.00 17.69 22.44", "Si 0.00 11.53 22.60", "Mo 1.60 1.27 23.07", "Si 1.60 7.36 23.14", "Si 1.60 13.50 23.25", "Si 0.00 3.20 23.76", "Mo 0.00 15.45 23.88", "Si 0.00 9.33 23.91", "Si 1.60 5.16 24.44", "Si 1.60 17.39 24.48", "Mo 1.60 11.27 24.63", "Si 0.00 1.01 25.13", "Mo 0.00 7.11 25.19", "Si 0.00 13.20 25.33", "Mo 1.60 2.91 25.78", "Si 1.60 15.17 25.92", "Si 1.60 9.04 26.02", "Si 0.00 4.84 26.51", "Mo 0.00 17.12 26.51", "Si 0.00 11.00 26.69", "Si 1.60 6.74 27.10", "Si 1.60 0.72 27.18", "Mo 1.60 12.97 27.37", "Si 0.00 2.63 27.91", "Si 0.00 14.86 28.06", "Mo 0.00 8.78 28.07", "Si 1.60 16.76 28.39", "Mo 1.60 4.49 28.44", "Si 1.60 10.84 28.68", "Mo 0.00 0.44 29.20", "Si 1.60 6.93 29.36", "Si 0.00 12.86 29.68", "Mo 1.60 14.75 30.06", "Si 1.60 2.33 30.07", "Si 0.00 5.08 30.26", "Si 1.60 9.42 30.40"]}, "run_times": ["search for the boundary's low forms, on the learned potential NEP89 (in LAMMPS) and the learned potential PET-MAD, 4 runs: 1,414 to 2,028 s each on 16 vCPUs (AMD EPYC, Intel Xeon).", "r²SCAN relaxation of the bulk, in our DFT code (3 atoms): 138 s on 16 vCPUs (AMD EPYC).", "r²SCAN relaxation of one form of the boundary, with single points of it and of the perfect crystal, in our DFT code, 4 runs (132 atoms): 225 to 316 s each on 32 vCPUs (AMD EPYC, Intel Xeon).", "r²SCAN single points of the bicrystal and the perfect crystal, in our DFT code, 3 runs (132 atoms): 390 to 552 s each on 32 vCPUs (AMD EPYC, Intel Xeon).", "search for the weakest cut, on the learned potential PET-MAD, 2 runs (132 to 264 atoms): 115 to 346 s each on 16 vCPUs (AMD EPYC).", "r²SCAN relaxation and single point of the cleaved cell, in our DFT code, 2 runs (132 atoms): 859 to 1,733 s each on 32 vCPUs (AMD EPYC, Intel Xeon).", "search for the weakest cut, by annealing on broken bonds and then on the learned potential PET-MAD, 2 runs (132 to 264 atoms): 366 to 667 s each on 16 vCPUs (AMD EPYC, Intel Xeon).", "r²SCAN relaxation and single point of the cleaved cell, in our DFT code, 2 runs (63 to 264 atoms): 26 to 119 s each on one H100.", "r²SCAN single point of the bicrystal, on the k-points of its wider cleaved cell, in our DFT code (132 atoms): 33 s on one H100.", "PBEsol relaxation of the bulk, in our DFT code (3 atoms): 99 s on 16 vCPUs (AMD EPYC).", "PBEsol single points of the bicrystal and the perfect crystal, in our DFT code (132 atoms): 160 s on 32 vCPUs (AMD EPYC).", "PBEsol single point of the cleaved cell, in our DFT code (264 atoms): 36 s on one H100.", "PBEsol single point of the bicrystal, on the k-points of its wider cleaved cell, in our DFT code (132 atoms): 18 s on one H100.", "RPBE relaxation of the bulk, in our DFT code (3 atoms): 151 s on 16 vCPUs (AMD EPYC).", "RPBE single points of the bicrystal and the perfect crystal, in our DFT code (132 atoms): 220 s on 32 vCPUs (Intel Xeon).", "RPBE single point of the cleaved cell, in our DFT code (264 atoms): 39 s on one H100.", "RPBE single point of the bicrystal, on the k-points of its wider cleaved cell, in our DFT code (132 atoms): 19 s on one H100.", "search for the perfect crystal's weakest flat cut, on the learned potential PET-MAD (63 atoms): 29 s on 8 vCPUs (AMD EPYC)."]}